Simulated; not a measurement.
{"material": "C2/c Cu₆Sn₅(100) on Cmcm SnSe(111)", "family": "metals on semiconductors and insulators", "design": {"substrate": "SnSe Cmcm", "film": "Cu6Sn5", "fit": 1}, "method": "One abrupt interface between two stoichiometric slabs in vacuum, at 0 K, with the film strained to the substrate. Indices are on the axes of each space group's standard setting. Each crystal was relaxed beforehand in r²SCAN+rVV10 in VASP. The learned potential PET-MAD ranked its faces and endings, and with D3 chose the arrangement, and but for magnetic metals and some other magnets set the film's thinning and inner displacements and each slab's far face, which DFT holds as they are. r²SCAN+rVV10 in our DFT code (PAW, 480 eV, dipole correction) relaxed up to 6 Å on each side of the interface, and the same atoms of each slab alone, for up to three pairs of endings. The values are those of the pair with the highest work of separation less the cost of its two cuts, which is the potential's less what the bare slabs gain in DFT. Band edges are those of the unstrained bulk crystals in HSE06, plus any spin–orbit shift from r²SCAN in VASP, lined up by the atoms' potentials in each slab's middle, and followed to the interface along any field there.", "check_against_measurements": {"summary": "The barriers were compared with published measurements on 249 pairs, whatever face was measured and with a pair's two barriers related by its measured gap, and were 0.45 eV off for electrons and 0.53 for holes (root mean square), with the largest misses on wide gaps. Their differences between two substrates under one metal beat predicting none, though for electrons only narrowly without the gaps of over 5 eV, but those between two metals on one substrate didn't: they were 0.44 eV off against 0.38, though 70% of those measured at 0.2 eV or more had the right sign. The works were compared with those of 62 pairs, mostly from liquid drops on ceramics or glass and then raised by 28% (the median by which the solid metals' calculated surface energies exceed their liquids' measured surface tensions), and were 0.76 J/m² too high on average, most of all on nitrides, SiC and diamond, and their differences were worse than predicting none (1.04 against 0.54 J/m²). The dipole is unchecked. Where two metals' barriers were calculated to differ by 0.65 eV or more, the measured difference was typically a third of that, so a ranking of metals is the calculation's, and may not hold in real contacts. The 25 electron barriers that were calculated at 0.6 eV or less, with 1.5 eV or more for holes, were 0.5 eV too low on average. About a fifth of the library was added after this comparison: most of its magnets, ordered alloys and semimetals, every crystal of over 24 atoms, and those with Pr, Nd or a noble gas. Eleven electron barriers with those metals, seven of them Cr's, were then 0.77 eV off, or 0.43 without Cr on BN, which was 2.2 eV too low. Three more were stopped unfinished.", "properties": {"electron barrier": {"bar": "missed, with an error in a change of substrate of 0.63 eV, against a bar of 0.40 and 1.31 for predicting no change", "least_change_taken_as_resolved": "0.65 eV"}, "hole barrier": {"bar": "missed, with an error in a change of substrate of 0.80 eV, against a bar of 0.40 and 1.71 for predicting no change", "least_change_taken_as_resolved": "0.8 eV"}}, "failed": {"a barrier's change between two metals on one substrate": "an error of 0.44 eV, against a bar of 0.40 and 0.38 for predicting no change", "work of separation": "an error in a change of 1.04 J/m², against a bar of 0.45 and 0.54 for predicting no change"}}, "known_limit": "Against measurements of liquid metals on crystals with a gap, this method's works of separation did worse than predicting no change. They are those of ideal, clean faces, and can be many times the measured ones, above all on diamond, SiC and nitrides. Our DFT code often warns that a k-mesh, which is shifted off Γ, lacks the crystal's symmetry. For 107 bulk crystals with that warning, the HSE06 gaps were within 0.1 eV of VASP's. Its effect on the slabs is untested.", "warnings": ["Nothing tests how far the two crystals would react in time, or whether this interface could be grown. Other faces, endings or oxygen contents can give very different values."], "substrate": {"formula": "SnSe", "space_group": "Cmcm", "lattice_lengths_A": [4.255, 11.738, 4.228], "face": "(111)", "cells_in_the_ending": 1, "outer_planes_before_relaxing": "SnSe, SnSe at 0.7 Å, SnSe at 2.9 Å", "on_the_relaxed_bare_face": "each element's outermost atom lies at a depth of 0.0 Å for Se and 0.1 Å for Sn", "hse06_gap_eV": 0.49, "r2scan_rvv10_gap_without_spin_orbit_coupling_eV": 0.32, "spin_orbit_coupling_included": true, "bare_ionisation_energy_eV": 4.62, "bare_electron_affinity_eV": 4.13}, "film": {"formula": "Cu6Sn5", "space_group": "C2/c", "lattice_lengths_A": [10.944, 7.237, 9.824], "face": "(100)", "cells_in_the_ending": 1, "outer_planes_before_relaxing": "Cu₂Sn₂, Cu₂Sn₂ at 1.1 Å, Cu₂Sn₂ at 2.2 Å", "on_the_relaxed_bare_face": "each element's outermost atom lies at a depth of 0.0 Å for Sn and 0.1 Å for Cu", "note": "The lattice lengths are the unstrained crystal's, and the bare levels the strained film's.", "bare_work_function_eV": 4.56}, "fit": "1 cell of Cu₆Sn₅(100) on 2 of SnSe(111), with [010] along [11-2], in 72.7 Å² and 130 atoms; the film is strained by +4.8% and −2.5% in the plane and −0.7% along its normal", "values": {"electron_barrier_eV": 0.14, "hole_barrier_eV": 0.35, "work_of_separation_J_per_m2": 0.83, "shortest_distance_across_A": 2.39, "interface_dipole_eV": 0.28}, "standard_errors": {"work_of_separation_J_per_m2": 0.03, "electron_barrier_eV": 0.06, "hole_barrier_eV": 0.06, "interface_dipole_eV": 0.08, "shortest_distance_across_A": 0.02}, "definitions": {"electron_barrier_eV": "The substrate's conduction edge less the Fermi level.", "hole_barrier_eV": "The Fermi level less the substrate's valence edge.", "work_of_separation_J_per_m2": "The energy to part the interface into two relaxed slabs, with the film still strained.", "shortest_distance_across_A": "The shortest distance between an atom of the substrate and one of the film.", "interface_dipole_eV": "How far joining raises the film's levels against the substrate's, from where a common vacuum level puts them.", "standard_errors": "Rough allowances for tied endings, a field in a slab, charge in r²SCAN's bands or a semimetal's gap on the k-mesh. They aren't statistical, and leave out the method's own error."}, "search": ["the learned potential PET-MAD, with D3's dispersion, relaxed 48 placings of 3 pairs of endings, and has a work of separation of 0.95 J/m² for this one", "SnSe ends, before relaxing and in one cell of its face, in SnSe, SnSe at 0.7 Å, SnSe at 2.9 Å", "Cu₆Sn₅ ends, before relaxing and in one cell of its face, in Cu₂Sn₂, Cu₂Sn₂ at 1.1 Å, Cu₂Sn₂ at 2.2 Å"], "other_endings": ["in the same DFT with Cu₆Sn₅ ending in Cu₂Sn₂, Cu₂Sn₂ at 1.2 Å, Cu₄Sn₂ at 2.3 Å, which ranks 0.01 J/m² behind: electron barrier 0.08 eV, hole barrier 0.41 eV, dipole +0.44 eV and work of separation 0.82 J/m², with a bare work function of 4.65 eV for Cu₆Sn₅ and Cu–Se nearest across (its joined cell's furthest atom, of Sn, moved 0.59 Å; less sure, for charge in r²SCAN's own bands)", "in the same DFT with Cu₆Sn₅ ending in Cu₂Sn₂, Cu₄Sn₂ at 1.2 Å, Cu₂Sn₂ at 2.3 Å, which ranks 0.06 J/m² behind: electron barrier 0.25 eV, hole barrier 0.24 eV, dipole +0.16 eV and work of separation 0.77 J/m², with a bare work function of 4.54 eV for Cu₆Sn₅ and Cu–Se nearest across (its joined cell's furthest atom, of Sn, moved 1.42 Å; less sure, for a rearranged joined cell and the start of a reaction or of mixing)", "another pair of endings ties with the first, in this ranking or in the potential's alone, so its values could have come first"], "bonding": "shortest distance across 2.39 Å (Cu–Se, the film's atom first); contacts within 1.17 times their covalent radii and 0.7 Å of both atoms' shortest: Cu–Se 2.8 per nm² at 2.39–2.43 Å, Cu–Sn 1.4 per nm² at 2.95 Å, Sn–Sn 4.1 per nm² at 3.10–3.20 Å", "structure": {"cell_A": [[4.49, 6.057, 0.0], [-7.508, 6.057, 0.0], [0.0, 0.0, 51.2]], "symbols": "Sn Se Se Sn Sn Se Se Sn Sn Se Se Sn Sn Se Se Sn Sn Se Se Sn Sn Se Se Sn Sn Se Se Sn Sn Se Se Sn Sn Se Se Sn Sn Se Se Sn Sn Se Se Sn Sn Se Se Sn Sn Se Se Sn Sn Se Se Sn Sn Se Se Sn Sn Se Se Sn Sn Sn Cu Cu Cu Cu Cu Cu Sn Sn Cu Cu Sn Sn Cu Cu Sn Sn Sn Sn Cu Cu Sn Sn Cu Cu Cu Cu Cu Cu Sn Sn Cu Cu Sn Sn Cu Cu Sn Sn Sn Sn Cu Cu Sn Sn Cu Cu Cu Cu Cu Cu Sn Sn Cu Cu Sn Sn Cu Cu Sn Sn Sn Sn Cu Cu", "substrate_atoms": 64, "positions_from_the_learned_potential_A": [[-2.3, 6.63, 6.67], [-5.47, 6.88, 6.61], [-2.4, 9.32, 7.19], [1.93, 3.4, 7.3], [0.67, 6.08, 9.31], [-2.49, 6.29, 9.42], [-5.5, 8.69, 10.0], [-2.38, 9.01, 9.97], [3.65, 5.31, 12.35], [0.65, 5.55, 12.41], [-2.35, 7.93, 13.02], [-5.35, 8.17, 13.08], [0.67, 4.57, 15.26], [-3.84, 10.86, 15.32], [-5.33, 7.19, 15.93], [-2.33, 7.43, 15.99], [-3.82, 9.88, 18.16], [0.69, 4.06, 18.22], [-2.31, 6.45, 18.83], [-5.31, 6.69, 18.89], [0.71, 3.08, 21.07], [-3.8, 9.38, 21.13], [0.71, 5.71, 21.74], [3.71, 5.94, 21.8], [-3.8, 8.35, 24.02], [0.88, 2.58, 24.08], [-3.63, 11.01, 24.73], [0.72, 5.21, 24.83], [0.68, 1.66, 26.79], [-3.56, 7.78, 26.87], [0.95, 4.23, 27.59], [-3.82, 10.38, 27.59], [3.7, 6.63, 6.67], [0.53, 6.88, 6.61], [-0.89, 3.26, 7.19], [-4.07, 3.4, 7.3], [-5.32, 6.08, 9.31], [3.51, 6.29, 9.42], [0.5, 8.69, 10.0], [-0.87, 2.95, 9.97], [-2.35, 5.31, 12.35], [-5.35, 5.55, 12.41], [-0.84, 1.88, 13.02], [0.65, 8.17, 13.08], [-5.33, 4.57, 15.26], [-2.33, 4.81, 15.32], [0.67, 7.19, 15.93], [-0.82, 1.37, 15.99], [-2.31, 3.83, 18.16], [-0.82, 10.12, 18.22], [3.69, 6.45, 18.83], [0.69, 6.69, 18.89], [-0.8, 9.14, 21.07], [-2.29, 3.32, 21.13], [-5.29, 5.71, 21.74], [-2.29, 5.94, 21.8], [-2.31, 2.35, 23.86], [-0.64, 8.66, 24.01], [-2.1, 4.93, 24.69], [-5.34, 5.27, 24.67], [-0.8, 7.65, 26.7], [-2.06, 1.83, 27.07], [-5.02, 4.22, 27.4], [-2.28, 4.55, 27.6], [-3.44, 10.53, 44.58], [-2.8, 3.2, 44.59], [2.69, 6.85, 44.24], [-0.93, 10.03, 44.22], [-0.93, 4.96, 43.33], [-4.62, 8.2, 43.32], [-3.39, 5.45, 43.37], [1.78, 4.49, 43.34], [-1.92, 7.67, 43.51], [0.15, 2.41, 43.47], [0.15, 9.25, 42.23], [3.64, 5.95, 42.2], [-5.76, 5.85, 42.38], [0.89, 6.73, 42.31], [0.25, 4.08, 41.29], [-3.48, 7.16, 41.32], [-2.37, 4.6, 41.05], [-4.58, 9.66, 41.06], [-0.84, 1.78, 40.37], [-1.62, 8.88, 40.35], [1.04, 8.31, 40.11], [-2.69, 11.37, 40.1], [-5.01, 6.77, 39.2], [0.26, 5.75, 39.22], [1.13, 3.18, 39.11], [-2.38, 6.5, 39.13], [2.1, 7.48, 38.03], [-1.66, 10.51, 38.04], [-0.49, 8.01, 38.05], [0.19, 0.89, 38.03], [-3.37, 4.14, 38.05], [3.07, 4.77, 38.02], [-1.43, 5.72, 36.96], [-5.43, 8.46, 36.95], [-2.8, 8.19, 36.87], [-0.55, 3.16, 36.85], [3.14, 6.59, 35.95], [-0.57, 9.67, 35.96], [0.56, 7.16, 35.72], [-6.22, 6.05, 35.74], [2.01, 4.27, 34.98], [-3.21, 5.38, 34.96], [-0.57, 4.83, 34.75], [-4.36, 7.81, 34.74], [-2.11, 9.24, 33.81], [-1.32, 2.19, 33.83], [3.98, 5.69, 33.74], [0.51, 9.02, 33.78], [0.52, 3.98, 32.67], [-3.28, 6.95, 32.68], [-2.09, 4.45, 32.75], [-4.42, 9.47, 32.68], [-0.48, 6.64, 32.69], [-6.05, 7.27, 32.68], [1.5, 8.19, 31.66], [-2.49, 10.9, 31.68], [-4.35, 4.56, 31.45], [2.41, 5.62, 31.32], [1.6, 3.03, 30.62], [-2.21, 5.99, 30.65], [-0.97, 3.65, 30.43], [-3.41, 8.36, 30.31], [-6.95, 6.74, 29.76], [-0.33, 7.64, 29.75], [2.4, 7.51, 29.46], [-1.59, 10.17, 29.54]], "relaxed_positions_A": [[-2.3, 6.63, 6.67], [-5.47, 6.88, 6.61], [-2.4, 9.32, 7.19], [1.93, 3.4, 7.3], [0.67, 6.08, 9.31], [-2.49, 6.29, 9.42], [-5.5, 8.69, 10.0], [-2.38, 9.01, 9.97], [3.65, 5.31, 12.35], [0.65, 5.55, 12.41], [-2.35, 7.93, 13.02], [-5.35, 8.17, 13.08], [0.67, 4.57, 15.26], [-3.84, 10.86, 15.32], [-5.33, 7.19, 15.93], [-2.33, 7.43, 15.99], [-3.82, 9.88, 18.16], [0.69, 4.06, 18.22], [-2.31, 6.45, 18.83], [-5.31, 6.69, 18.89], [0.71, 3.08, 21.07], [-3.8, 9.38, 21.13], [0.71, 5.71, 21.74], [3.71, 5.94, 21.8], [-3.82, 8.36, 24.03], [0.82, 2.56, 24.04], [-3.67, 11.01, 24.68], [0.71, 5.18, 24.82], [0.68, 1.63, 26.8], [-3.6, 7.8, 26.85], [0.89, 4.19, 27.58], [-3.83, 10.36, 27.67], [3.7, 6.63, 6.67], [0.53, 6.88, 6.61], [-0.89, 3.26, 7.19], [-4.07, 3.4, 7.3], [-5.32, 6.08, 9.31], [3.51, 6.29, 9.42], [0.5, 8.69, 10.0], [-0.87, 2.95, 9.97], [-2.35, 5.31, 12.35], [-5.35, 5.55, 12.41], [-0.84, 1.88, 13.02], [0.65, 8.17, 13.08], [-5.33, 4.57, 15.26], [-2.33, 4.81, 15.32], [0.67, 7.19, 15.93], [-0.82, 1.37, 15.99], [-2.31, 3.83, 18.16], [-0.82, 10.12, 18.22], [3.69, 6.45, 18.83], [0.69, 6.69, 18.89], [-0.8, 9.14, 21.07], [-2.29, 3.32, 21.13], [-5.29, 5.71, 21.74], [-2.29, 5.94, 21.8], [-2.33, 2.35, 23.89], [-0.68, 8.66, 24.01], [-2.14, 4.95, 24.65], [-5.35, 5.25, 24.67], [-0.82, 7.64, 26.73], [-2.1, 1.84, 27.07], [-5.04, 4.21, 27.43], [-2.26, 4.53, 27.6], [-3.46, 10.53, 44.61], [-2.82, 3.21, 44.62], [2.68, 6.86, 44.27], [-0.95, 10.04, 44.25], [-0.95, 4.97, 43.36], [-4.64, 8.21, 43.35], [-3.41, 5.46, 43.4], [1.77, 4.5, 43.37], [-1.94, 7.68, 43.54], [0.14, 2.41, 43.5], [0.14, 9.26, 42.26], [3.62, 5.96, 42.23], [-5.77, 5.86, 42.41], [0.87, 6.73, 42.34], [0.23, 4.09, 41.32], [-3.5, 7.17, 41.35], [-2.39, 4.61, 41.08], [-4.6, 9.67, 41.09], [-0.86, 1.79, 40.4], [-1.64, 8.89, 40.38], [1.03, 8.32, 40.14], [-2.71, 11.38, 40.13], [-5.03, 6.78, 39.23], [0.24, 5.76, 39.25], [1.11, 3.19, 39.14], [-2.4, 6.5, 39.16], [2.08, 7.49, 38.07], [-1.68, 10.51, 38.07], [-0.5, 8.02, 38.08], [0.17, 0.9, 38.06], [-3.39, 4.15, 38.08], [3.05, 4.77, 38.05], [-1.45, 5.73, 36.99], [-5.45, 8.47, 36.98], [-2.82, 8.2, 36.9], [-0.57, 3.16, 36.88], [3.12, 6.6, 35.98], [-0.59, 9.68, 35.99], [0.54, 7.17, 35.75], [-6.24, 6.06, 35.77], [2.0, 4.28, 35.01], [-3.23, 5.38, 34.99], [-0.58, 4.84, 34.78], [-4.38, 7.82, 34.77], [-2.12, 9.27, 33.86], [-1.34, 2.18, 33.87], [3.95, 5.68, 33.79], [0.5, 9.05, 33.83], [0.49, 3.96, 32.7], [-3.29, 6.98, 32.73], [-2.09, 4.43, 32.78], [-4.41, 9.47, 32.72], [-0.49, 6.64, 32.75], [-6.07, 7.27, 32.75], [1.48, 8.17, 31.7], [-2.49, 10.93, 31.73], [-4.36, 4.54, 31.52], [2.37, 5.61, 31.39], [1.55, 3.02, 30.67], [-2.24, 6.03, 30.73], [-1.03, 3.67, 30.42], [-3.45, 8.39, 30.33], [-6.97, 6.73, 29.79], [-0.35, 7.65, 29.79], [2.39, 7.49, 29.47], [-1.59, 10.14, 29.58]], "largest_force_eV_per_A": 0.033}, "run_times": ["structure search with the learned potential PET-MAD and D3 (130 atoms): 269 s on 16 vCPUs (AMD EPYC).", "r²SCAN+rVV10 potentials and edges of a bulk crystal in our DFT code (4 atoms): 6 s on 16 vCPUs (AMD EPYC).", "HSE06 band edges of a bulk crystal in our DFT code (4 atoms): 9 s on 16 vCPUs (AMD EPYC).", "r²SCAN+rVV10 relaxation of a slab in our DFT code, 7 runs (64 to 130 atoms): 73 to 899 s each on 16 vCPUs (AMD EPYC, Intel Xeon).", "r²SCAN+rVV10 single point of a slab in our DFT code, 7 runs (64 to 130 atoms): 112 to 811 s each on 16 vCPUs (AMD EPYC)."]}